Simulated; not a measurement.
{"property": "ideal tensile strength", "host": "BN", "host_structure": "zinc-blende", "load": "tension along [1 1 1]", "series": ["Ideal strengths of zinc-blende BN", "The ideal strength of zinc-blende crystals in tension along [1 1 1]"], "definition": "The crystal is stretched along [1 1 1], which is z, with its atoms and the other five stresses relaxed. The x axis is along [1 -1 0]. The ideal strength is the first peak of the true stress against the engineering strain, along a path that keeps the cell's periodicity and the symmetry that the load leaves. It is an upper bound for a crystal with no defects, and real ones usually fail far below it.", "method": "r²SCAN, PBEsol and RPBE each relaxed the crystal and followed its own path, in VASP 6.6.1 (a patched build), in a cell of 2 atoms with 21,952 k-points and Gaussian smearing of 0.1 eV. All values are from plane waves to 600 eV and the PAW datasets B_GW and N_GW_new. Stresses were corrected for the basis's Pulay stress. An optimiser of ours relaxed whatever the load's symmetry leaves free, until what was left should change the stress by about 1% or 0.02 GPa, though a point, even the peak, can be some 6% high where the crystal is about to give way. The highest point was then nudged, within that symmetry, and relaxed again more tightly. A fall of under 2% or 0.03 GPa isn't counted as a peak. The peak is the highest calculated point, so its strain can be off by half a step, and its stress can be about 2% low. HSE06 is a single point at r²SCAN's peak, on 512 k-points. Its stress is the slope of its energy along that path, with r²SCAN's change to the finer mesh added, so it only estimates its own peak. The runs had no spin. r²SCAN's path was tested near its highest stress, and further back if it was unstable there. The test took the phonons by finite displacements (Phonopy), at the 16 wavevectors of a supercell of 32 atoms with 216 k-points, and long waves in every direction from the elastic constants under that stress. It misses instabilities at other wavevectors, and any that has healed by that strain. Wavevectors are in the conventional cell's reciprocal vectors. Gaps are those on the k-mesh. There is no spin–orbit coupling, zero-point motion or temperature.", "known_errors": "On the cases calculated so far, the main method missed its check against published measurements, most of them taken from abstracts or at second hand: the limit in tension should be at least the strength of the best whiskers, nanowires and sheets, and was 2.4 times that at the median of 31 axes. But it was over 10% below in 5, mostly fcc metals along [1 1 0], whose measurements are themselves doubtful. Over all, the order was right in 84% of the pairs whose measurements differ by over 30%. In a sample of cases, a finer k-mesh with less smearing moved most peaks by under 1%, but several metals' by up to 7%. Where a curve pauses, the mesh can also decide whether that pause counts as the first peak, and so change the value severalfold. Single points in a second code, our DFT code, on the same structures gave most peak stresses within 2%, and all over 1 GPa within 6%. Where PBEsol's peak was estimated in the same way as HSE06's, as a test, it missed that functional's own by 1% at the median, but by over 10% in a few cases.", "peak_stress_GPa": {"r2SCAN": 55.7, "PBEsol": 61.5, "RPBE": 52.1, "HSE06": 63.9}, "agreement": "The methods span 11.8 GPa, or 20% of their mean size.", "strain_at_the_peak_percent": {"r2SCAN": 9.5, "PBEsol": 10.6, "RPBE": 9.6}, "how_the_path_ends": {"r2SCAN, PBEsol and RPBE": "The stress passes through a smooth peak."}, "earlier_instability": "In r²SCAN no tested phonon or long wave is clearly unstable at a strain of 8.8%, where the stress is 99% of its highest.", "peak_stress_over_modulus_under_this_load_r2SCAN": 0.056, "unstrained_crystal": {"space_group": "F-43m (216)", "conventional_cell_to_which_the_indices_refer": {"r2SCAN": {"a_ang": 3.61}, "PBEsol": {"a_ang": 3.606}, "RPBE": {"a_ang": 3.643}}, "modulus_under_this_load_from_the_elastic_constants_r2SCAN_GPa": 996, "the_same_from_a_parabola_through_the_path's_first_three_points_r2SCAN_GPa": 996, "structure_r2SCAN": {"cell_ang": [[-1.276, -0.737, 2.084], [1.276, -0.737, 2.084], [0.0, 1.474, 2.084]], "atoms_ang": ["B 0.000 0.000 0.000", "N 0.000 0.000 1.563"]}}, "path_r2SCAN": {"columns": ["strain_percent", "stress_GPa", "energy_meV_per_atom", "volume_change_percent", "strain_along_x_percent", "strain_along_y_percent", "the_B–N_bond_that_stretches_most_ang", "gap_eV"], "rows": ["0.0 | 0.02 | 0.0 | 0.0 | 0.0 | 0.0 | 1.563 | 4.98", "1.0 | 9.63 | 1.8 | 0.9 | -0.1 | -0.1 | 1.579 | 4.96", "2.5 | 22.7 | 10.7 | 2.2 | -0.2 | -0.2 | 1.605 | 4.91", "5.0 | 40.7 | 39.9 | 4.3 | -0.3 | -0.3 | 1.653 | 4.85", "7.5 | 52.8 | 82.7 | 6.5 | -0.5 | -0.5 | 1.712 | 4.82", "8.8 | 55.1 | 107.3 | 7.5 | -0.6 | -0.6 | 1.751 | 4.72", "9.5 | 55.7 | 123.2 | 8.2 | -0.6 | -0.6 | 1.776 | 4.67", "10.0 | 55.2 | 132.4 | 8.5 | -0.7 | -0.7 | 1.793 | 4.64", "10.6 | 54.0 | 144.8 | 9.1 | -0.7 | -0.7 | 1.817 | 4.6", "11.2 | 51.9 | 156.6 | 9.5 | -0.8 | -0.8 | 1.843 | 4.57", "12.5 | 34.0 | 176.3 | 10.3 | -1.0 | -1.0 | 1.937 | 4.44"]}, "tests_of_stability_r2SCAN": {"columns": ["strain_percent", "lowest_phonon", "stiffness_of_the_softest_long_wave_GPa"], "rows": ["8.8 | 14.55 THz at q = (0.5, 0.5, 0) | 107.4"]}, "path_PBEsol_strain_percent_and_stress_GPa": "0.0 -0.06; 1.0 9.47; 2.5 22.6; 5.0 41.2; 7.5 54.8; 8.8 58.9; 10.0 61.3; 10.6 61.5; 11.2 61.4; 11.9 59.7; 12.5 55.7", "path_RPBE_strain_percent_and_stress_GPa": "0.0 0.01; 1.0 8.9; 2.5 21.0; 5.0 37.8; 7.5 49.2; 8.8 51.5; 9.6 52.1; 10.0 52.0; 10.6 51.0; 11.2 49.2; 12.5 34.8", "at_the_highest_stress_r2SCAN": {"space_group": "R3m (160)", "stresses_xx_yy_zz_yz_xz_xy_GPa_tension_positive": [0.0, 0.0, 55.7, 0.0, 0.0, 0.0], "bonds_in_the_cell_with_their_lengths_unstrained_and_here_ang": ["1 B–N: 1.56 to 1.78", "3 B–N: 1.56 to 1.55"], "structure": {"cell_ang": [[-1.268, -0.732, 2.283], [1.268, -0.732, 2.283], [0.0, 1.465, 2.283]], "atoms_ang": ["B 0.000 0.000 -0.032", "N 0.000 0.000 1.744"]}}, "gaps_there_on_HSE06's_mesh_eV": {"HSE06": 5.38, "r2SCAN": 4.68}, "run_times": ["r²SCAN relaxation of the crystal, in VASP (2 atoms): 62 s on 16 vCPUs (AMD EPYC).", "r²SCAN relaxations along the path, in VASP (2 atoms): 627 s on 16 vCPUs (Intel Xeon).", "HSE06 single point at the peak, in VASP (2 atoms): 89 s on 32 vCPUs (Intel Xeon).", "r²SCAN single point at the peak, in VASP (2 atoms): 10 s on 16 vCPUs (AMD EPYC).", "r²SCAN phonons and stiffness of the unstrained crystal, in VASP (32 atoms): 944 s on 32 vCPUs (Intel Xeon).", "r²SCAN phonons and stiffness of the strained crystal, in VASP (32 atoms): 1,548 s on 32 vCPUs (AMD EPYC).", "PBEsol relaxation of the crystal, in VASP (2 atoms): 21 s on 16 vCPUs (AMD EPYC).", "PBEsol relaxations along the path, in VASP (2 atoms): 355 s on 16 vCPUs (AMD EPYC).", "RPBE relaxation of the crystal, in VASP (2 atoms): 31 s on 16 vCPUs (AMD EPYC).", "RPBE relaxations along the path, in VASP (2 atoms): 366 s on 16 vCPUs (AMD EPYC)."]}